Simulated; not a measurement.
{"material": "Fm-3m Li₂Te(111) on Pnma Sb₂Se₃(100)", "family": "junctions of semiconductors and insulators", "design": {"substrate": "Sb2Se3", "film": "Li2Te", "fit": 1}, "method": "One abrupt interface between two stoichiometric slabs in vacuum, at 0 K, with the film strained to the substrate. Indices are on the axes of each space group's standard setting. Each crystal was relaxed beforehand in r²SCAN+rVV10 in VASP. The learned potential PET-MAD ranked its faces and endings, and with D3 chose the arrangement, and but for magnetic metals and some other magnets set the film's thinning and inner displacements and each slab's far face, which DFT holds as they are. r²SCAN+rVV10 in our DFT code (PAW, 480 eV, dipole correction) relaxed up to 6 Å on each side of the interface, and the same atoms of each slab alone, for up to three pairs of endings. The values are those of the pair with the highest work of separation less the cost of its two cuts, which is the potential's less what the bare slabs gain in DFT. Band edges are those of the unstrained bulk crystals in HSE06, plus any spin–orbit shift from r²SCAN in VASP, lined up by the atoms' potentials in each slab's middle, and followed to the interface along any field there.", "check_against_measurements": {"summary": "The valence offsets were compared with published measurements on 103 pairs, whatever face was measured, and the conduction offsets on 40, many of them derived from measured gaps. They were 0.91 and 0.93 eV off (root mean square). Half of the valence offsets were within 0.38 eV, but 19 missed by over 1 eV, and the worst by 3.9 eV. Sorted afterwards, those with a face that is said to be made neutral by a partly filled plane, or with a warning of a field, did no better than predicting no change, and those with a gap of over 6 eV were about 1.2 eV off. The work and the dipole are unchecked. About a fifth of the library was added after this comparison: most of its magnets, ordered alloys and semimetals, every crystal of over 24 atoms, and those with Pr, Nd or a noble gas.", "properties": {"valence offset": {"bar": "missed, with a mean error in a change of 0.92 eV, against a bar of 0.35 and 1.76 for predicting no change", "least_change_taken_as_resolved": "0.95 eV"}, "conduction offset": {"bar": "missed, with a mean error in a change of 0.70 eV, against a bar of 0.35 and 1.42 for predicting no change", "least_change_taken_as_resolved": "0.95 eV"}}}, "known_limit": "Our DFT code often warns that a k-mesh, which is shifted off Γ, lacks the crystal's symmetry. For 107 bulk crystals with that warning, the HSE06 gaps were within 0.1 eV of VASP's. Its effect on the slabs is untested.", "warnings": ["Nothing tests how far the two crystals would react in time, or whether this interface could be grown. Other faces, endings or oxygen contents can give very different values."], "substrate": {"formula": "Sb2Se3", "space_group": "Pnma", "lattice_lengths_A": [11.993, 3.991, 11.636], "face": "(100)", "cells_in_the_ending": 1, "outer_planes_before_relaxing": "Se, SbSe at 0.9 Å, SbSe at 2.0 Å, SbSe at 3.0 Å", "on_the_relaxed_bare_face": "each element's outermost atom lies at a depth of 0.0 Å for Se and 0.9 Å for Sb", "hse06_gap_eV": 1.34, "r2scan_rvv10_gap_without_spin_orbit_coupling_eV": 1.12, "spin_orbit_coupling_included": true, "bare_ionisation_energy_eV": 5.47, "bare_electron_affinity_eV": 4.13}, "film": {"formula": "Li2Te", "space_group": "Fm-3m", "lattice_lengths_A": [6.484, 6.484, 6.484], "face": "(111)", "cells_in_the_ending": 1, "outer_planes_before_relaxing": "Li, Te at 0.9 Å, Li at 1.9 Å", "on_the_relaxed_bare_face": "each element's outermost atom lies at a depth of 0.0 Å for Li and 0.6 Å for Te", "note": "The lattice lengths are the unstrained crystal's, and the bare levels the strained film's.", "hse06_gap_eV": 2.92, "r2scan_rvv10_gap_without_spin_orbit_coupling_eV": 2.86, "spin_orbit_coupling_included": true, "bare_ionisation_energy_eV": 4.67, "bare_electron_affinity_eV": 1.75}, "fit": "5 cells of Li₂Te(111) on 2 of Sb₂Se₃(100), with [1-21] along [010], in 92.9 Å² and 155 atoms; the film is strained by +1.5% and +0.5% in the plane and −0.4% along its normal", "values": {"valence_offset_eV": 0.53, "conduction_offset_eV": 2.11, "work_of_separation_J_per_m2": 0.25, "shortest_distance_across_A": 2.63, "interface_dipole_eV": -0.28, "alignment": "staggered (type II), with the lower conduction edge in Sb₂Se₃ and the higher valence edge in Li₂Te"}, "standard_errors": {}, "definitions": {"valence_offset_eV": "The film's valence edge less the substrate's.", "conduction_offset_eV": "The film's conduction edge less the substrate's.", "work_of_separation_J_per_m2": "The energy to part the interface into two relaxed slabs, with the film still strained.", "shortest_distance_across_A": "The shortest distance between an atom of the substrate and one of the film.", "interface_dipole_eV": "How far joining raises the film's levels against the substrate's, from where a common vacuum level puts them."}, "search": ["the learned potential PET-MAD, with D3's dispersion, relaxed 32 placings, and has a work of separation of 0.32 J/m² for this one", "Sb₂Se₃ ends, before relaxing and in one cell of its face, in Se, SbSe at 0.9 Å, SbSe at 2.0 Å, SbSe at 3.0 Å", "Li₂Te ends, before relaxing and in one cell of its face, in Li, Te at 0.9 Å, Li at 1.9 Å"], "other_endings": [], "bonding": "shortest distance across 2.63 Å (Li–Se, the film's atom first); contacts within 1.17 times their covalent radii and 0.7 Å of both atoms' shortest: Li–Se 2.2 per nm² at 2.63–2.69 Å", "structure": {"cell_A": [[-7.983, 0.0, 0.0], [-3.991, -11.636, 0.0], [0.0, 0.0, 56.0]], "symbols": "Se Sb Se Se Sb Sb Se Se Sb Se Se Sb Se Se Sb Sb Se Se Sb Se Se Sb Se Se Sb Sb Se Se Sb Se Se Sb Se Se Sb Sb Se Se Sb Se Se Sb Se Se Sb Sb Se Se Sb Se Se Sb Se Se Sb Sb Se Se Sb Se Se Sb Se Se Sb Sb Se Se Sb Se Se Sb Se Se Sb Sb Se Se Sb Se Li Te Li Li Te Li Li Te Li Li Te Li Li Te Li Li Te Li Li Te Li Li Te Li Li Te Li Li Te Li Li Te Li Li Te Li Li Te Li Li Te Li Li Te Li Li Te Li Li Te Li Li Te Li Li Te Li Li Te Li Li Te Li Li Te Li Li Te Li Li Te Li Li Te Li", "substrate_atoms": 80, "positions_from_the_learned_potential_A": [[-6.99, -9.42, 7.17], [-5.0, -11.11, 8.05], [-5.0, -6.36, 7.99], [-6.99, -1.55, 9.17], [-6.99, -7.59, 9.23], [-4.99, -3.76, 10.15], [-4.99, -10.14, 10.42], [-6.99, -5.22, 11.25], [-6.99, -0.42, 11.5], [-4.99, -2.25, 12.32], [-6.99, -8.07, 13.28], [-4.99, -6.26, 14.06], [-4.99, -11.0, 14.27], [-6.99, -4.33, 15.16], [-6.99, -9.64, 15.44], [-4.99, -2.0, 16.16], [-4.99, -7.3, 16.44], [-6.99, -0.63, 17.33], [-6.99, -5.38, 17.54], [-4.99, -3.57, 18.32], [-6.99, -9.39, 19.27], [-4.99, -11.2, 20.05], [-4.99, -6.45, 20.27], [-6.99, -1.49, 21.15], [-6.99, -7.81, 21.44], [-4.99, -3.82, 22.15], [-4.99, -10.15, 22.43], [-6.99, -5.18, 23.32], [-6.99, -0.44, 23.54], [-4.99, -2.25, 24.32], [-6.95, -8.05, 25.24], [-4.95, -6.2, 26.03], [-4.97, -10.98, 26.32], [-6.96, -4.32, 27.14], [-6.95, -9.53, 27.41], [-4.96, -1.62, 28.13], [-4.95, -7.32, 28.42], [-6.96, -0.55, 29.49], [-6.93, -5.24, 29.58], [-4.93, -3.61, 30.27], [-10.98, -9.42, 7.17], [-8.99, -11.11, 8.05], [-8.99, -6.36, 7.99], [-2.99, -1.55, 9.17], [-3.0, -7.59, 9.23], [-8.99, -3.76, 10.15], [-8.98, -10.14, 10.42], [-3.0, -5.22, 11.25], [-3.0, -0.42, 11.5], [-1.0, -2.25, 12.32], [-2.99, -8.07, 13.28], [-8.98, -6.26, 14.06], [-8.98, -11.0, 14.27], [-2.99, -4.33, 15.16], [-10.98, -9.64, 15.44], [-1.0, -2.0, 16.16], [-8.98, -7.3, 16.44], [-2.99, -0.63, 17.33], [-2.99, -5.38, 17.54], [-8.98, -3.57, 18.32], [-10.98, -9.39, 19.27], [-8.98, -11.2, 20.05], [-8.98, -6.45, 20.27], [-2.99, -1.49, 21.15], [-2.99, -7.81, 21.44], [-8.98, -3.82, 22.15], [-8.98, -10.15, 22.43], [-2.99, -5.18, 23.32], [-2.99, -0.44, 23.54], [-1.0, -2.25, 24.32], [-2.96, -8.05, 25.25], [-8.93, -6.17, 26.07], [-8.95, -10.99, 26.32], [-2.95, -4.33, 27.1], [-10.97, -9.47, 27.44], [-0.98, -1.75, 28.22], [-8.95, -7.35, 28.41], [-3.01, -0.48, 29.52], [-2.98, -5.42, 29.46], [-8.95, -3.57, 30.27], [-8.29, -7.09, 48.83], [-9.61, -4.77, 48.19], [-2.95, -2.44, 47.24], [-1.64, -4.77, 45.38], [-2.96, -2.44, 44.46], [-8.28, -7.09, 43.53], [-2.97, -2.44, 41.66], [-8.28, -7.09, 40.73], [-9.61, -4.77, 39.8], [-8.29, -7.09, 37.93], [-9.62, -4.78, 37.06], [-2.96, -2.42, 36.18], [-1.65, -4.75, 34.23], [-6.97, -4.8, 33.43], [-8.26, -7.11, 32.65], [-4.29, -9.42, 48.83], [-5.62, -7.1, 48.19], [-6.95, -4.76, 47.24], [-5.63, -7.09, 45.38], [-6.95, -4.77, 44.46], [-4.29, -9.42, 43.53], [-6.96, -4.77, 41.66], [-4.29, -9.42, 40.73], [-5.62, -7.09, 39.8], [-4.3, -9.42, 37.93], [-5.61, -7.11, 37.03], [-6.95, -4.78, 36.15], [-5.61, -7.11, 34.18], [-2.97, -7.07, 33.19], [-4.26, -9.46, 32.53], [-8.29, -2.44, 48.83], [-1.63, -0.11, 48.19], [-6.95, -9.42, 47.24], [-1.64, -0.11, 45.38], [-6.95, -9.42, 44.46], [-8.28, -2.44, 43.53], [-6.96, -9.42, 41.66], [-8.28, -2.44, 40.73], [-1.63, -0.11, 39.8], [-8.29, -2.44, 37.93], [-1.62, -0.09, 37.06], [-6.94, -9.42, 36.04], [-1.61, -0.11, 34.24], [-6.91, -0.11, 33.34], [-8.29, -2.45, 32.53], [-4.29, -0.11, 48.83], [-9.61, -9.42, 48.19], [-2.95, -7.09, 47.24], [-9.62, -9.42, 45.38], [-2.96, -7.09, 44.46], [-4.29, -0.11, 43.53], [-2.97, -7.09, 41.66], [-4.29, -0.11, 40.73], [-9.61, -9.42, 39.8], [-4.3, -0.11, 37.93], [-9.6, -9.41, 37.02], [-2.95, -7.1, 36.02], [-9.59, -9.46, 34.17], [-6.93, -9.44, 33.23], [-4.19, -0.22, 32.3], [-4.29, -4.77, 48.83], [-5.62, -2.44, 48.19], [-6.95, -0.11, 47.24], [-5.63, -2.44, 45.38], [-6.95, -0.11, 44.46], [-4.29, -4.77, 43.53], [-6.96, -0.11, 41.66], [-4.29, -4.77, 40.73], [-5.62, -2.44, 39.8], [-4.3, -4.77, 37.93], [-5.64, -2.44, 37.07], [-6.94, -0.1, 36.08], [-5.62, -2.41, 34.26], [-2.94, -2.4, 33.5], [-4.34, -4.61, 32.62]], "relaxed_positions_A": [[-6.99, -9.42, 7.17], [-5.0, -11.11, 8.05], [-5.0, -6.36, 7.99], [-6.99, -1.55, 9.17], [-6.99, -7.59, 9.23], [-4.99, -3.76, 10.15], [-4.99, -10.14, 10.42], [-6.99, -5.22, 11.25], [-6.99, -0.42, 11.5], [-4.99, -2.25, 12.32], [-6.99, -8.07, 13.28], [-4.99, -6.26, 14.06], [-4.99, -11.0, 14.27], [-6.99, -4.33, 15.16], [-6.99, -9.64, 15.44], [-4.99, -2.0, 16.16], [-4.99, -7.3, 16.44], [-6.99, -0.63, 17.33], [-6.99, -5.38, 17.54], [-4.99, -3.57, 18.32], [-6.99, -9.39, 19.27], [-4.99, -11.2, 20.05], [-4.99, -6.45, 20.27], [-6.99, -1.49, 21.15], [-6.99, -7.81, 21.44], [-4.99, -3.82, 22.15], [-4.99, -10.15, 22.43], [-6.99, -5.18, 23.32], [-6.99, -0.44, 23.54], [-4.99, -2.25, 24.32], [-6.95, -8.07, 25.25], [-4.96, -6.22, 26.05], [-4.96, -10.99, 26.28], [-6.96, -4.34, 27.16], [-6.95, -9.58, 27.4], [-4.96, -1.7, 28.11], [-4.95, -7.33, 28.41], [-6.96, -0.59, 29.45], [-6.96, -5.19, 29.63], [-4.94, -3.57, 30.26], [-10.98, -9.42, 7.17], [-8.99, -11.11, 8.05], [-8.99, -6.36, 7.99], [-2.99, -1.55, 9.17], [-3.0, -7.59, 9.23], [-8.99, -3.76, 10.15], [-8.98, -10.14, 10.42], [-3.0, -5.22, 11.25], [-3.0, -0.42, 11.5], [-1.0, -2.25, 12.32], [-2.99, -8.07, 13.28], [-8.98, -6.26, 14.06], [-8.98, -11.0, 14.27], [-2.99, -4.33, 15.16], [-10.98, -9.64, 15.44], [-1.0, -2.0, 16.16], [-8.98, -7.3, 16.44], [-2.99, -0.63, 17.33], [-2.99, -5.38, 17.54], [-8.98, -3.57, 18.32], [-10.98, -9.39, 19.27], [-8.98, -11.2, 20.05], [-8.98, -6.45, 20.27], [-2.99, -1.49, 21.15], [-2.99, -7.81, 21.44], [-8.98, -3.82, 22.15], [-8.98, -10.15, 22.43], [-2.99, -5.18, 23.32], [-2.99, -0.44, 23.54], [-1.0, -2.25, 24.32], [-2.97, -8.06, 25.23], [-8.93, -6.19, 26.07], [-8.95, -11.0, 26.29], [-2.96, -4.35, 27.1], [-10.96, -9.49, 27.42], [-0.98, -1.79, 28.16], [-8.96, -7.36, 28.39], [-2.99, -0.52, 29.46], [-2.99, -5.42, 29.46], [-8.97, -3.53, 30.26], [-8.28, -7.08, 48.87], [-9.61, -4.76, 48.23], [-2.95, -2.43, 47.28], [-1.64, -4.76, 45.42], [-2.96, -2.43, 44.5], [-8.28, -7.08, 43.57], [-2.96, -2.43, 41.7], [-8.28, -7.08, 40.77], [-9.61, -4.76, 39.84], [-8.29, -7.08, 37.97], [-9.62, -4.78, 37.06], [-2.95, -2.42, 36.19], [-1.65, -4.73, 34.26], [-6.97, -4.8, 33.36], [-8.26, -7.11, 32.62], [-4.29, -9.41, 48.87], [-5.62, -7.09, 48.23], [-6.94, -4.75, 47.28], [-5.63, -7.09, 45.42], [-6.95, -4.76, 44.5], [-4.29, -9.41, 43.57], [-6.96, -4.76, 41.7], [-4.29, -9.41, 40.77], [-5.62, -7.08, 39.84], [-4.29, -9.41, 37.97], [-5.6, -7.1, 37.02], [-6.95, -4.77, 36.16], [-5.61, -7.12, 34.21], [-2.97, -7.04, 33.11], [-4.26, -9.44, 32.53], [-8.28, -2.43, 48.87], [-1.63, -0.1, 48.23], [-6.94, -9.41, 47.28], [-1.64, -0.1, 45.42], [-6.95, -9.41, 44.5], [-8.28, -2.43, 43.57], [-6.96, -9.41, 41.7], [-8.28, -2.43, 40.77], [-1.63, -0.1, 39.84], [-8.29, -2.43, 37.97], [-1.62, -0.08, 37.06], [-6.94, -9.42, 36.05], [-1.62, -0.09, 34.27], [-6.92, -0.1, 33.29], [-8.3, -2.42, 32.55], [-4.29, -0.1, 48.87], [-9.61, -9.41, 48.23], [-2.95, -7.08, 47.28], [-9.62, -9.41, 45.42], [-2.96, -7.08, 44.5], [-4.29, -0.1, 43.57], [-2.96, -7.08, 41.7], [-4.29, -0.1, 40.77], [-9.61, -9.41, 39.84], [-4.29, -0.1, 37.97], [-9.6, -9.4, 37.01], [-2.95, -7.08, 36.04], [-9.58, -9.45, 34.19], [-6.93, -9.43, 33.18], [-4.22, -0.19, 32.38], [-4.29, -4.76, 48.87], [-5.62, -2.43, 48.23], [-6.94, -0.1, 47.28], [-5.63, -2.43, 45.42], [-6.95, -0.1, 44.5], [-4.29, -4.76, 43.57], [-6.96, -0.1, 41.7], [-4.29, -4.76, 40.77], [-5.62, -2.43, 39.84], [-4.29, -4.76, 37.97], [-5.64, -2.43, 37.07], [-6.94, -0.09, 36.1], [-5.62, -2.38, 34.29], [-2.95, -2.39, 33.47], [-4.32, -4.61, 32.67]], "largest_force_eV_per_A": 0.029}, "run_times": ["structure search with the learned potential PET-MAD and D3 (155 atoms): 169 s on 16 vCPUs (Intel Xeon).", "r²SCAN+rVV10 potentials and edges of a bulk crystal in our DFT code, 2 runs (3 to 20 atoms): 5 to 27 s each on 16 vCPUs (AMD EPYC).", "HSE06 band edges of a bulk crystal in our DFT code, 2 runs (3 to 20 atoms): 6 to 43 s each on 16 vCPUs (AMD EPYC, Intel Xeon).", "r²SCAN+rVV10 relaxation of a slab in our DFT code, 3 runs (75 to 155 atoms): 51 to 1,154 s each on 16 vCPUs (AMD EPYC, Intel Xeon).", "r²SCAN+rVV10 single point of a slab in our DFT code, 3 runs (75 to 155 atoms): 42 to 302 s each on 16 vCPUs (AMD EPYC, Intel Xeon)."]}